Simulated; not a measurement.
{"property": "capture of carriers at a defect's level", "host": "crystalline InGaZnO₄, with Ga and Zn ordered in rows", "formula": "InGaZnO4", "space_group": "P2/m", "defect": "Al on a site of Zn next to a vacancy of Zn", "symbol": "Al_Zn–v_Zn", "level": "(+1/0)", "method": "Every value is calculated by DFT, and not measured, in a plane-wave PAW program. The cell has 168 sites, on r²SCAN's lattice. Each charge's start came from a search of many sites, shapes and spins in r²SCAN and HSE06, on an earlier build. HSE06 relaxed those starts. To find two states that a downhill path joins, one charge's structure is then given the other charge and relaxed. There is no spin–orbit coupling, dispersion term, vibrational entropy or narrowing of the gap by vibrations.", "no_result_in_HSE06": "When the lowest Al_Zn–v_Zn(+1) was given an electron, it relaxed to a state 2.39 eV above the lowest Al_Zn–v_Zn(0). When the lowest Al_Zn–v_Zn(0) was given a hole, it relaxed to a state 1.71 eV above the lowest Al_Zn–v_Zn(+1). No two localised states with their level in the gap were obtained. So it has no curves, which doesn't show that the real defect lacks this level.", "run_times": ["HSE06 relaxation and search for lower electronic states in the DFT code, 4 runs (167 atoms): 24 to 98 s each on one H100."]}